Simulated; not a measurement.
{"formula": "Y6NiRh", "space_group": "Pmc2_1", "property": "magnetic ground state among collinear orders", "method": {"name": "r²SCAN", "program": "dft", "known_error": "On metals of V to Ni other than oxides and halides in our tests, it told rightly whether a magnet has a net moment or is an antiferromagnet in 82 of 96, made strong magnets' net moments 14% too large on average, and gave moments to 13 of 22 that have no magnetic order. Its competing phases and elements may have used any of our builds. Put on one zero, their energies agreed within 0.13 meV per atom in nine of ten, but about one magnetic run in fifty ended in another state."}, "notes": ["The moments are spins alone, and a site's is that within a sphere whose radius is about 0.4 of its atom's shortest bond.", "A label such as Y1 counts that element's sites, in the structure's order.", "The polarisation is averaged over about 0.1 eV."], "caution": "Some of these results are doubtful; see the notes after them.", "structure": {"cell": {"a": 9.708, "b": 6.358, "c": 7.001}, "sites": [["Y", "2a", 0, 0.1064, 0], ["Y", "2b", 0.5, 0.3899, 0.0751], ["Y", "4c", 0.1817, 0.4285, 0.3654], ["Y", "4c", 0.3153, 0.0718, 0.7099], ["Ni", "2a", 0, 0.3075, 0.6534], ["Rh", "2b", 0.5, 0.1961, 0.4201]], "relaxed_in": "r²SCAN", "starting_structure": "a guess, made by putting other elements into another crystal's structure, and relaxing or resizing it with learned potentials"}, "values": {"magnetic_order": "ferromagnetic", "kind_of_order_is_decided_in_this_method": true, "net_moment_μB_per_formula_unit": 1.06, "magnetisation_T": 0.057, "site_moments_μB": {"Y1": 0.07, "Y3": 0.04, "Y4": 0.05, "Ni": 0.09, "Rh": 0.06}, "spin_polarisation_at_fermi_level_percent": 18, "list_of_orders": [{"order": "parallel spins", "energy_meV_per_magnetic_atom": 0}, {"order": "no moments", "energy_meV_per_magnetic_atom": 14.9}]}, "ground_state": {"method": "r²SCAN", "program": "dft", "energy_above_hull_meV_per_atom": 4}, "notes_on_the_results": {"notes": ["By their coarse meshes of k-points, the list's energies can be several meV off.", "DFT often gives a metal weak moments that the real one lacks, so this one's may not be real.", "This is the lowest state found from 11 collinear starts. The list's distances and energies, per magnetic atom, are from rougher runs with fewer k-points, on the structure relaxed from parallel spins. With the two compared states relaxed and with the full k-points, the best other state lies 11.9 meV per magnetic atom higher. Most of the moment lies outside the spheres of the atoms that count as magnetic, so these energies aren't couplings between those atoms' spins. The atoms that count as magnetic here are half of the Y, all of the Ni and all of the Rh."]}}